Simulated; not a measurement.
{"property": "wetting of a surface by a metal: the energies of its first pseudomorphic layers", "metal": "V", "substrate": "Rh(111)", "series": ["Whole layers on Rh(111), by the metal", "Whole layers of V, by the substrate"], "slab": "The slab was cut from the bulk crystal, and its lowest 2 atoms are held. Its cell has 8 atoms.", "method": "Plane-wave PAW DFT, with a dipole correction, a 18×18 k-mesh and 0.15 eV of Gaussian smearing, from which the energies are extrapolated to none. r²SCAN+rVV10 (cutoff 450 eV) chose the structures. PBEsol (420 eV), rev-vdW-DF2 (420 eV) and RPBE (420 eV) relaxed those again wherever they give a value, with no wider search. Each of these has its own lattice constant. In the DFT code each final energy had a search for lower electronic states with collinear spins, which doesn't try every magnetic order. There is no spin–orbit, zero-point or thermal term, and no vibrations were calculated. The free atom is in each method's lowest state, which needn't be the real atom's.", "search": "Each layer has one atom in the face's smallest cell. It was relaxed from each deep hollow of the best stack so far. Each method then relaxed the best again from a shifted start with no symmetry, while the other places may be saddles. The buried layer began as the first, with its atom and the substrate's top one swapped. The face's smallest cell allows nothing with a longer period, such as a slightly denser or looser layer, a dislocation, a ripple, or an alloy or antiferromagnetic order within a layer, any of which could lie lower. The clean face is unreconstructed too, which favours wetting where the real one reconstructs.", "definitions": "A layer's energy is the best stack's with it less the best without it, for each atom, over the unstrained bulk metal. If the first is negative, a whole layer is lower than large islands on this bare surface, so the metal wets it in equilibrium. If it's positive, this pseudomorphic layer alone doesn't wet.", "known_errors": "This method missed our own mark against measurements. In r²SCAN+rVV10 the first layer's sign gave the observed growth in 29 of 35 pairs, and wrongly said 'wets' in 1 and 'does not wet' in 5, while guessing that metals alone are wetted gets 29. Most of the latter misses are cobalt's. Real growth needn't be in equilibrium, and no nitride or carbide was among those pairs. On twelve of their own faces, metals' layers, which should be zero, were within 0.04 eV of it (about 1% of their cohesive energies). The smallest cell can hold a layer that isn't stable. Growing a stack layer by layer can miss a lower one. ", "doubts": ["Some of these results are doubtful; see the notes after them."], "layers'_energies_over_the_bulk_metal_eV": {"layer 1": {"r²SCAN+rVV10": -0.11, "PBEsol": -0.05, "rev-vdW-DF2": -0.05, "RPBE": 0.0}, "layer 2": {"r²SCAN+rVV10": -0.14, "PBEsol": -0.15, "rev-vdW-DF2": -0.16, "RPBE": -0.13}, "layer 3": {"r²SCAN+rVV10": 0.13, "PBEsol": 0.14, "rev-vdW-DF2": 0.14, "RPBE": 0.12}}, "agreement_on_the_sign": {"layer 1": "too close to tell, as a value is within 0.04 eV of zero", "layer 2": "all 4 methods agree", "layer 3": "all 4 methods agree"}, "first_layer's_change_of_the_surface_energy_J_per_m2": {"r²SCAN+rVV10": -0.28, "PBEsol": -0.12, "rev-vdW-DF2": -0.12, "RPBE": -0.01}, "first_layer's_binding_against_free_atoms_eV": {"r²SCAN+rVV10": 5.02, "PBEsol": 6.02, "rev-vdW-DF2": 5.61, "RPBE": 4.84}, "first_layer_buried_under_the_substrate's_top_layer_over_lying_on_it_eV": {"r²SCAN+rVV10": -1.12, "PBEsol": -1.11, "rev-vdW-DF2": -1.11, "RPBE": -1.13}, "free_atom's_unpaired_electrons": {"r²SCAN+rVV10": 5.0, "PBEsol": 5.0, "rev-vdW-DF2": 5.0, "RPBE": 5.0}, "bulk_metal_cohesive_energy_eV": {"r²SCAN+rVV10": 4.91, "PBEsol": 5.97, "rev-vdW-DF2": 5.56, "RPBE": 4.83}, "in_r²SCAN+rVV10": {"surface_cell_ang": [[2.679, 0.0], [1.339, 2.32]], "bulk_metal": "bcc, with a = 2.975 Å", "principal_strains_of_the_layers_percent": {"against its own bcc (110)": [10.3, -10.0], "against fcc (111) at the same volume per atom": [1.1, 1.1]}, "clean_slab": {"work_function_eV": 5.24}, "with 1 layer": {"neighbours_beneath_from_the_first_layer_up": ["3 Rh at 2.54 Å, and straight above Rh at a depth of 4.28 Å"], "top_layer's_other_places_over_this_one_eV": {"3 Rh at 2.55 Å, and straight above Rh at a depth of 6.50 Å": 0.05}, "bader_charges_from_the_first_layer_up_e": [0.44], "Hirshfeld_moments_from_the_first_layer_up_muB": [1.22], "top_layer's_d_band_centre_within_-10_to_8_eV_of_the_Fermi_level_eV": 0.39, "work_function_eV": 4.41, "atoms_ang": ["Rh 1.339 0.773 2.000", "Rh 2.679 1.547 4.187", "Rh 0.000 0.000 6.353", "Rh 1.339 0.774 8.551", "Rh 2.678 1.548 10.740", "Rh -0.001 0.002 12.919", "Rh 1.338 0.776 15.101", "Rh 2.676 1.550 17.369", "V 5.353 3.098 19.385"]}, "with 2 layers": {"neighbours_beneath_from_the_first_layer_up": ["2 Rh at 2.56 Å and 1 Rh at 2.58 Å, and straight above Rh at a depth of 4.30 Å", "2 V at 2.45 Å"], "bader_charges_from_the_first_layer_up_e": [0.52, -0.06], "Hirshfeld_moments_from_the_first_layer_up_muB": [-0.18, 1.07], "top_layer's_d_band_centre_within_-10_to_8_eV_of_the_Fermi_level_eV": 0.64, "work_function_eV": 4.56, "atoms_ang": ["Rh 1.339 0.773 2.000", "Rh 2.679 1.547 4.187", "Rh 0.000 -0.001 6.353", "Rh 1.339 0.772 8.551", "Rh 2.677 1.546 10.740", "Rh -0.002 -0.001 12.920", "Rh 1.338 0.771 15.103", "Rh 2.684 1.538 17.358", "V 5.375 3.074 19.407", "V 8.704 4.243 21.461"]}, "with 3 layers": {"neighbours_beneath_from_the_first_layer_up": ["2 Rh at 2.56 Å and 1 Rh at 2.57 Å, and straight above Rh at a depth of 4.30 Å", "1 V at 2.53 Å and 1 V at 2.55 Å", "1 V at 2.48 Å and 1 V at 2.51 Å"], "bader_charges_from_the_first_layer_up_e": [0.42, 0.14, -0.11], "Hirshfeld_moments_from_the_first_layer_up_muB": [0.04, -0.17, 0.92], "top_layer's_d_band_centre_within_-10_to_8_eV_of_the_Fermi_level_eV": 0.65, "work_function_eV": 4.72, "atoms_ang": ["Rh 1.339 0.773 2.000", "Rh 2.679 1.547 4.187", "Rh -0.001 0.002 6.353", "Rh 1.336 0.777 8.552", "Rh 2.674 1.551 10.741", "Rh -0.005 0.006 12.920", "Rh 1.333 0.779 15.102", "Rh 2.678 1.549 17.362", "V 5.360 3.093 19.406", "V 8.661 4.302 21.559", "V 10.026 4.294 23.662"]}, "with the buried layer": {"top_atoms_ang": ["Rh -0.004 0.002 12.908", "Rh 1.334 0.777 15.191", "V 2.671 1.551 17.272", "Rh 5.350 3.097 19.266"]}}, "notes_on_the_results": {"doubts": ["The program questioned the state or energy of the free atom in PBEsol (fractionally_occupied_shell) and the free atom in rev-vdW-DF2 (fractionally_occupied_shell).", "The clean slab is magnetic in r²SCAN+rVV10, which may be an artefact, and the energies there include whatever of that magnetism the metal quenches."]}, "run_times": ["r²SCAN+rVV10 relaxation of a bulk metal in the DFT code, 2 runs (1 atoms): 9 to 10 s each on 8 vCPUs (AMD EPYC).", "r²SCAN+rVV10 relaxation of a clean slab (8 atoms): 145 s on 16 vCPUs (AMD EPYC).", "r²SCAN+rVV10 relaxation of whole layers, with the search for lower states, in the DFT code, 7 runs (9 to 11 atoms): 354 to 1,632 s each on 8 vCPUs (AMD EPYC, Intel Xeon).", "r²SCAN+rVV10 relaxation of whole layers from a shifted start, with no symmetry, in the DFT code, 4 runs (9 to 11 atoms): 211 to 591 s each on 8 vCPUs (AMD EPYC, Intel Xeon).", "PBEsol relaxation of a bulk metal in the DFT code, 2 runs (1 atoms): 8 to 11 s each on 8 vCPUs (AMD EPYC).", "PBEsol relaxation of a clean slab (8 atoms): 5 s on 16 vCPUs (AMD EPYC).", "PBEsol relaxation of whole layers, with the search for lower states, in the DFT code, 4 runs (9 to 11 atoms): 180 to 435 s each on 8 vCPUs (AMD EPYC, Intel Xeon).", "PBEsol relaxation of whole layers from a shifted start, with no symmetry, in the DFT code, 4 runs (9 to 11 atoms): 54 to 131 s each on 8 vCPUs (AMD EPYC).", "rev-vdW-DF2 relaxation of a bulk metal in the DFT code, 2 runs (1 atoms): 8 to 11 s each on 8 vCPUs (AMD EPYC).", "rev-vdW-DF2 relaxation of a clean slab (8 atoms): 6 s on 16 vCPUs (AMD EPYC).", "rev-vdW-DF2 relaxation of whole layers, with the search for lower states, in the DFT code, 4 runs (9 to 11 atoms): 128 to 379 s each on 8 vCPUs (AMD EPYC).", "rev-vdW-DF2 relaxation of whole layers from a shifted start, with no symmetry, in the DFT code, 4 runs (9 to 11 atoms): 75 to 135 s each on 8 vCPUs (AMD EPYC).", "RPBE relaxation of a bulk metal in the DFT code, 2 runs (1 atoms): 8 to 10 s each on 8 vCPUs (AMD EPYC).", "RPBE relaxation of a clean slab (8 atoms): 5 s on 16 vCPUs (AMD EPYC).", "RPBE relaxation of whole layers, with the search for lower states, in the DFT code, 4 runs (9 to 11 atoms): 179 to 581 s each on 8 vCPUs (AMD EPYC).", "RPBE relaxation of whole layers from a shifted start, with no symmetry, in the DFT code, 4 runs (9 to 11 atoms): 64 to 133 s each on 8 vCPUs (AMD EPYC).", "r²SCAN+rVV10 single point of a clean slab, with the search for lower states, in the DFT code (8 atoms): 157 s on 16 vCPUs (AMD EPYC).", "r²SCAN+rVV10 states of a free atom in the DFT code (1 atoms): 68 s on 8 vCPUs (AMD EPYC).", "PBEsol single point of a clean slab, with the search for lower states, in the DFT code (8 atoms): 37 s on 16 vCPUs (AMD EPYC).", "PBEsol states of a free atom in the DFT code (1 atoms): 22 s on 8 vCPUs (AMD EPYC).", "rev-vdW-DF2 single point of a clean slab, with the search for lower states, in the DFT code (8 atoms): 48 s on 16 vCPUs (AMD EPYC).", "rev-vdW-DF2 states of a free atom in the DFT code (1 atoms): 48 s on 8 vCPUs (AMD EPYC).", "RPBE single point of a clean slab, with the search for lower states, in the DFT code (8 atoms): 50 s on 16 vCPUs (AMD EPYC).", "RPBE states of a free atom in the DFT code (1 atoms): 31 s on 8 vCPUs (AMD EPYC)."]}